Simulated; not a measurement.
{"series": "Core-level shifts of As in wurtzite AlN", "what_changes": "its site, its partner and the charge", "about": "These values are gathered from the members' own records, and the series may have further members that aren't given here. A pair of members is compared in the methods that have both. The methods disagree on it if two put it in opposite orders, each by more than any stated margin, and it's otherwise too close to tell if one is within that margin. Signs are counted likewise. A percentage is null where the mean size is within the margin. Agreement between methods doesn't show that they're right.", "quantities": [{"quantity": "its As 3d shift, against the line of As_Al(+2) in the same crystal, in eV", "methods_and_checks": ["Each is a ΔSCF shift in VASP, with a whole core hole, on r²SCAN's structure in a cell of 160 sites, and is positive for a higher binding energy. A small v is a vacancy. This method missed its lab check: r²SCAN's shifts of hosts' atoms were a mean 56% off those measured for the same bonds at surfaces, at interfaces and in films, mostly too large at charged defects and too small at neutral ones, and its shifts of guests were 89% off. That of Si–H in silicon had the wrong sign, and no metal's line was checked. This PAW file for As freezes the shallow 3d shell that holds the hole, which can put its shifts off, above all beside O or F. "], "members": [{"member": "As_Al(-2)", "note": "The As has 3 N at 2.02 to 2.50 Å.", "r²SCAN": -5.76, "HSE06": -5.68, "PBEsol": -5.39}, {"member": "As_Al(0)", "note": "The As has 3 N at 1.93 to 1.94 Å.", "r²SCAN": -2.63, "HSE06": -2.55, "PBEsol": -2.48}, {"member": "As_N(0)", "note": "The As has 4 Al at 2.23 to 2.27 Å.", "r²SCAN": -6.33, "HSE06": -6.33, "PBEsol": -5.85}], "agreement": {"margin": 0.1, "all methods": {"on_each_member's_sign": {"agree": 3, "disagree": 0}, "on_each_pair's_order": {"agree": 3, "disagree": 0}}, "HSE06 against r²SCAN": {"on_each_member's_sign": {"agree": 3, "disagree": 0}, "on_each_pair's_order": {"agree": 3, "disagree": 0}, "mean_difference": 0.0533, "mean_absolute_difference_as_percent_of_the_mean_size": 1.1, "mean_absolute_difference_in_changes_between_members_as_percent_of_their_mean_size": 2.2}, "PBEsol against r²SCAN": {"on_each_member's_sign": {"agree": 3, "disagree": 0}, "on_each_pair's_order": {"agree": 3, "disagree": 0}, "mean_difference": 0.333, "mean_absolute_difference_as_percent_of_the_mean_size": 6.8, "mean_absolute_difference_in_changes_between_members_as_percent_of_their_mean_size": 8.9}}}]}